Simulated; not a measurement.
{"series": "Wet etching by F⁻, with 3 further water molecules: Ge–OH, with H or SiH₃ on the centre", "what_changes": "the number of SiH₃ groups on the centre", "about": "These values are gathered from the members' own records, and the series may have further members that aren't given here. A pair of members is compared in the methods that have both. The methods disagree on it if two put it in opposite orders, each by more than any stated margin, and it's otherwise too close to tell if one is within that margin. Signs are counted likewise. A percentage is null where the mean size is within the margin. Agreement between methods doesn't show that they're right.", "quantities": [{"quantity": "the free-energy barrier at 25 °C, in kJ/mol, as the largest rise from the separate reactants, their complex or an intermediate", "methods_and_checks": ["Each cluster is a free molecule, whose name gives the bond that breaks after a dash, or as atoms 1 and 2 of its SMILES, and one step's rate isn't a film's etch rate. The functionals' values are def2-TZVPD single points by PySCF 2.15.1, in SMD water unless another continuum is named, on B3LYP-D4's structures, which a learned potential proposed, and with B3LYP-D4's vibrations. Any CCSD(T) is Psi4 1.11's DLPNO, with MP2's correction to the basis limit and ωB97M-V's solvation. The separate reactants are the cluster alone, and the etchant with its waters, each at 1 mol/L but for water, which is pure. Every method's barrier is along the path whose top is the lowest found by ωB97M-V, though it may start from a minimum beside that path, and every method's highest free energy is on that same path, which needn't be the lowest by the other methods. These calculations missed their check against measurements. ωB97M-V's barriers are 13 kJ/mol (17%) off on average for molecules in water, and order 49 of 53 clearly different pairs rightly, but its differences are about as far off as the measured ones are large. Against films' etch rates it's 27 kJ/mol (30%) off for Si, Ge and their compounds, and 44 (54%) too low for metals' oxides. It orders only 24 of 35 clear pairs of films rightly, and wrongly makes nitride faster than silica in dilute HF, and Ge slower than Si in H₂O₂."], "members": [{"member": "GeH₃–OH", "note": "Associative. Its record lists a doubt.", "ωB97M-V": 86.2, "PBE0-D3(BJ)": 85.0, "r²SCAN-D4": 81.1, "LC-ωPBE-D3(BJ)": 91.7, "CCSD(T)": 90.2, "ωB97M-V in C-PCM": 95.1}, {"member": "GeH₂(SiH₃)–OH", "note": "Associative. Its record lists a doubt.", "ωB97M-V": 86.5, "PBE0-D3(BJ)": 84.7, "r²SCAN-D4": 81.2, "LC-ωPBE-D3(BJ)": 89.5, "CCSD(T)": 92.8, "ωB97M-V in C-PCM": 89.1}, {"member": "GeH(SiH₃)₂–OH", "note": "Associative. Its record lists a doubt.", "ωB97M-V": 87.5, "PBE0-D3(BJ)": 89.9, "r²SCAN-D4": 82.6, "LC-ωPBE-D3(BJ)": 94.0, "ωB97M-V in C-PCM": 84.3}, {"member": "Ge(SiH₃)₃–OH", "note": "Associative. Its record lists a doubt.", "ωB97M-V": 80.2, "PBE0-D3(BJ)": 83.5, "r²SCAN-D4": 74.7, "LC-ωPBE-D3(BJ)": 88.1, "ωB97M-V in C-PCM": 75.6}], "agreement": {"margin": 4.0, "all methods": {"on_each_member's_sign": {"agree": 4, "disagree": 0}, "on_each_pair's_order": {"agree": 1, "disagree": 2, "too_close_to_tell": 3}}, "PBE0-D3(BJ) against ωB97M-V": {"on_each_member's_sign": {"agree": 4, "disagree": 0}, "on_each_pair's_order": {"agree": 1, "disagree": 0, "too_close_to_tell": 5}, "mean_difference": 0.675, "mean_absolute_difference_as_percent_of_the_mean_size": 2.6, "mean_absolute_difference_in_changes_between_members_as_percent_of_their_mean_size": null}, "r²SCAN-D4 against ωB97M-V": {"on_each_member's_sign": {"agree": 4, "disagree": 0}, "on_each_pair's_order": {"agree": 3, "disagree": 0, "too_close_to_tell": 3}, "mean_difference": -5.2, "mean_absolute_difference_as_percent_of_the_mean_size": 6.1, "mean_absolute_difference_in_changes_between_members_as_percent_of_their_mean_size": null}, "LC-ωPBE-D3(BJ) against ωB97M-V": {"on_each_member's_sign": {"agree": 4, "disagree": 0}, "on_each_pair's_order": {"agree": 1, "disagree": 0, "too_close_to_tell": 5}, "mean_difference": 5.72, "mean_absolute_difference_as_percent_of_the_mean_size": 6.7, "mean_absolute_difference_in_changes_between_members_as_percent_of_their_mean_size": null}, "ωB97M-V in C-PCM against ωB97M-V": {"on_each_member's_sign": {"agree": 4, "disagree": 0}, "on_each_pair's_order": {"agree": 3, "disagree": 0, "too_close_to_tell": 3}, "mean_difference": 0.925, "mean_absolute_difference_as_percent_of_the_mean_size": 5.7, "mean_absolute_difference_in_changes_between_members_as_percent_of_their_mean_size": null}, "CCSD(T) against ωB97M-V": {"on_each_member's_sign": {"agree": 2, "disagree": 0}, "on_each_pair's_order": {"agree": 0, "disagree": 0, "too_close_to_tell": 1}, "mean_difference": 5.15, "mean_absolute_difference_as_percent_of_the_mean_size": 6.0, "mean_absolute_difference_in_changes_between_members_as_percent_of_their_mean_size": null}}}, {"quantity": "the path's highest free energy above the separate reactants at 25 °C, in kJ/mol", "methods_and_checks": ["Each cluster is a free molecule, whose name gives the bond that breaks after a dash, or as atoms 1 and 2 of its SMILES, and one step's rate isn't a film's etch rate. The functionals' values are def2-TZVPD single points by PySCF 2.15.1, in SMD water unless another continuum is named, on B3LYP-D4's structures, which a learned potential proposed, and with B3LYP-D4's vibrations. Any CCSD(T) is Psi4 1.11's DLPNO, with MP2's correction to the basis limit and ωB97M-V's solvation. The separate reactants are the cluster alone, and the etchant with its waters, each at 1 mol/L but for water, which is pure. Every method's barrier is along the path whose top is the lowest found by ωB97M-V, though it may start from a minimum beside that path, and every method's highest free energy is on that same path, which needn't be the lowest by the other methods. These calculations missed their check against measurements. ωB97M-V's barriers are 13 kJ/mol (17%) off on average for molecules in water, and order 49 of 53 clearly different pairs rightly, but its differences are about as far off as the measured ones are large. Against films' etch rates it's 27 kJ/mol (30%) off for Si, Ge and their compounds, and 44 (54%) too low for metals' oxides. It orders only 24 of 35 clear pairs of films rightly, and wrongly makes nitride faster than silica in dilute HF, and Ge slower than Si in H₂O₂."], "members": [{"member": "GeH₃–OH", "ωB97M-V": 86.2, "PBE0-D3(BJ)": 85.0, "r²SCAN-D4": 81.1, "LC-ωPBE-D3(BJ)": 91.7, "CCSD(T)": 90.2, "ωB97M-V in C-PCM": 95.1}, {"member": "GeH₂(SiH₃)–OH", "ωB97M-V": 86.5, "PBE0-D3(BJ)": 84.7, "r²SCAN-D4": 81.2, "LC-ωPBE-D3(BJ)": 89.5, "CCSD(T)": 92.8, "ωB97M-V in C-PCM": 89.1}, {"member": "GeH(SiH₃)₂–OH", "ωB97M-V": 87.5, "PBE0-D3(BJ)": 89.9, "r²SCAN-D4": 82.6, "LC-ωPBE-D3(BJ)": 94.0, "ωB97M-V in C-PCM": 84.3}, {"member": "Ge(SiH₃)₃–OH", "ωB97M-V": 80.2, "PBE0-D3(BJ)": 83.5, "r²SCAN-D4": 74.7, "LC-ωPBE-D3(BJ)": 88.1, "ωB97M-V in C-PCM": 75.6}], "agreement": {"margin": 4.0, "all methods": {"on_each_member's_sign": {"agree": 4, "disagree": 0}, "on_each_pair's_order": {"agree": 1, "disagree": 2, "too_close_to_tell": 3}}, "PBE0-D3(BJ) against ωB97M-V": {"on_each_member's_sign": {"agree": 4, "disagree": 0}, "on_each_pair's_order": {"agree": 1, "disagree": 0, "too_close_to_tell": 5}, "mean_difference": 0.675, "mean_absolute_difference_as_percent_of_the_mean_size": 2.6, "mean_absolute_difference_in_changes_between_members_as_percent_of_their_mean_size": null}, "r²SCAN-D4 against ωB97M-V": {"on_each_member's_sign": {"agree": 4, "disagree": 0}, "on_each_pair's_order": {"agree": 3, "disagree": 0, "too_close_to_tell": 3}, "mean_difference": -5.2, "mean_absolute_difference_as_percent_of_the_mean_size": 6.1, "mean_absolute_difference_in_changes_between_members_as_percent_of_their_mean_size": null}, "LC-ωPBE-D3(BJ) against ωB97M-V": {"on_each_member's_sign": {"agree": 4, "disagree": 0}, "on_each_pair's_order": {"agree": 1, "disagree": 0, "too_close_to_tell": 5}, "mean_difference": 5.72, "mean_absolute_difference_as_percent_of_the_mean_size": 6.7, "mean_absolute_difference_in_changes_between_members_as_percent_of_their_mean_size": null}, "ωB97M-V in C-PCM against ωB97M-V": {"on_each_member's_sign": {"agree": 4, "disagree": 0}, "on_each_pair's_order": {"agree": 3, "disagree": 0, "too_close_to_tell": 3}, "mean_difference": 0.925, "mean_absolute_difference_as_percent_of_the_mean_size": 5.7, "mean_absolute_difference_in_changes_between_members_as_percent_of_their_mean_size": null}, "CCSD(T) against ωB97M-V": {"on_each_member's_sign": {"agree": 2, "disagree": 0}, "on_each_pair's_order": {"agree": 0, "disagree": 0, "too_close_to_tell": 1}, "mean_difference": 5.15, "mean_absolute_difference_as_percent_of_the_mean_size": 6.0, "mean_absolute_difference_in_changes_between_members_as_percent_of_their_mean_size": null}}}]}